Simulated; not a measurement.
{"film": "amorphous InGaZnO₄ (cooled at 270 K/ps)", "defect": "one F in place of an O", "series": "F atoms in place of O in amorphous InGaZnO₄ (cooled at 270 K/ps), from site to site", "method": "Plane-wave PAW DFT in our DFT code, at the one k-point (¼, ¼, ¼) and at the film's own fixed lattice. r²SCAN found the structures, with the middle of a smooth cutoff at 330 eV in the searches and then at 540 eV. HSE06, DD-PBE0 and HISS are single points at those structures, at 510 eV. DD-PBE0 has 1/ε∞ = 0.279 of exact exchange, by the film's calculated ε∞, and HISS is a double range-separated hybrid. An even number of electrons was relaxed without spin, and then tested for a lower magnetic state in r²SCAN, but not in the hybrids. \"HSE06, relaxed\" is no single point, but has each structure converged again in HSE06. At each charge DFT relaxed starting structures about the site. Where a first round of those gave a form of the wanted sort, with an even number of electrons, a learned potential proposed more. The lowest form of that sort was taken, which needn't be the lowest in the cell. Where hops were searched, it then settled, step by step, into any lower minimum that it reaches with its charge kept, either over less than 0.2 eV or, if that minimum is no hop away, by a way no higher than its lowest hop. The film wasn't annealed about it. At +1 it's the ion F⁻ at the chosen O's site, or within 2.5 Å of it. At −1, r²SCAN searched for a form that traps two further electrons on metals, of which one lies within 4.2 Å of that site or of the ion. Where there is none, or the level (+1/−1) lies over the conduction edge, it's a shallow donor as far as this search shows, and any such trap is at most metastable. Its starts had the ion at or beside its site, so that form and level are for an ion that has had no time to diffuse away. Parting into a neutral vacancy and a distant ion is often lower, and is estimated apart, where both were calculated. That adds the vacancy's formation energy to that of the added ion that is its cell's lowest in r²SCAN, with no interaction or barrier. Charge 0 wasn't searched, since all three traps of one electron that we tested gave it to the band in a larger cell. A hop moves the defect by over 1.5 Å, or changes which anions are bonded to each other. It keeps its charge all the way, and in r²SCAN has a barrier back of at least 0.15 eV. Ways on which the charge leaves for a band weren't aimed at, and don't count. A move of under 2.5 Å counts only if the ion both loses a metal and gains one. Changing places with an O was hardly searched. A hop may only cross the void that it's in, and leaving that can take several times as much, so the lowest doesn't show how mobile it is. Its hops were aimed at places between the film's atoms. Most leave its own site vacant, though an O may move in. Those by way of a second vacancy, which may be far lower, weren't searched. A hop's barrier is r²SCAN's highest saddle over the start, with no zero-point energy or correction for images. Where it has several, those within 0.1 eV of that one were tested too, and some lower ones, as where its prefactor is large. Its rate adds the waiting time over any of them that lengthens the wait by a quarter or more in some method. An untested one may still be the slowest. A rate is along that one way, and counts no time in any minimum but the start. A hop's end may fall further. A single hop may be undone, so these aren't the activation energies of diffusion. Climbing-image nudged elastic bands (NEBs) ran towards the likeliest neighbouring minima. A saddle was sought at each hump, and any that converged was relaxed down both sides, until saddles, or NEBs with no hump, joined the two ends, or a few rounds had run. The lowest hops found are given, with each sort of end in turn. Rates are from harmonic transition-state theory with quantum modes and no thermal expansion, times Skodje and Truhlar's tunnelling factor for a parabolic barrier. A prefactor is one saddle's rate divided by exp(−barrier/kT), so it includes the zero-point energy, which the barrier leaves out. Every method's rate has r²SCAN's prefactor, in which any other mode within 15 cm⁻¹ of zero counts as 15. The modes are the whole cell's, at the lower cutoff. Structures and charges are r²SCAN's. A way that was still unjoined after a few rounds of NEBs was dropped, unless those put it under every joined hop, in which case more were run. In, Ga and Zn count as bonded to O, F or N within 2.65, 2.35 and 2.5 Å, and to Cl within 0.35 more. Two anions are bonded within 2.1 Å, or 2.3 with Cl. A metal's count of O leaves out an added O₂. Its bond to O is broken or made if it passes that length by 0.15 Å on both sides.", "film's_making": "The film is modelled by 8 cubic, periodic and stoichiometric cells of 168 atoms, with no surface and no hydrogen of their own. A learned potential cooled each from a melt, at 270 K/ps from 1,900 to 700 K, at no pressure. r²SCAN relaxed the cells to zero pressure, though a cube keeps a shear stress of about 1 GPa, and aged them: it put a vacancy (neutral, and +2) or a proton at each O, or a hydride beside each metal atom, relaxed, undid that and relaxed again, and kept any form that was over 0.04 eV lower with no O–O or metal–metal bond. A wider search can still find lower ones. A sputtered or ALD film isn't made so, and its structure may differ.", "known_errors": "At 14 sites of seven such defects in two compositions, r²SCAN's search was repeated with about twice the starts and paths. Two, of F and Cl in an O's place, found lower starts and hadn't ended. Of the others' 14 lowest barriers, eight stayed within 0.05 eV, and six fell, by 3 to 23%, so a lower hop is often missed. Converged again in cells four times as large, in r²SCAN at the lower cutoff, 13 barriers moved by 0.06 eV (root mean square; 4% of their mean), and one of them by about 20%. Another, which moves 26 atoms, didn't converge there. At the same structures, 94 r²SCAN barriers, none of them O₂'s, differed in VASP by 0.05 eV (root mean square; 4% of their mean), and the oxide ion's by 9%. Against the RPA at the same structures, 131 barriers of F, Cl, N₂ and the oxide ion differed by 8% in r²SCAN, 4% in HSE06, 5% in DD-PBE0 and 14% in HISS (root mean squares, over their mean of 1.3 eV). These defects' prefactors weren't tested, and nor was the harmonic approximation.", "lab_check": "We know of no measured barrier or rate that is surely this defect's, so these values are unchecked.", "cell": {"atoms": "In24 Ga24 Zn24 O96", "side_Å": 12.87, "film's_density_g/cm³": 5.75}, "site": "cell 4, site 79 (InGaZn2), an O that was chosen at random, apart from its cell's others", "charges": [{"charge": "+1", "start": {"it_is": "a fluoride ion", "its_anions": [{"atom": "F", "its_metals_(and_how_many_O_each_has)": "Ga at 1.91 Å (3 O), In at 2.24 Å (5 O), Zn at 2.34 Å (3 O)", "Bader_charge_e": -0.8}]}, "search": "18 relaxations at neighbouring places, 16 NEBs and 8 saddles, some of which may be the same", "hops": [{"hop": "F moves to another place", "its_move_Å": 1.6, "its_metals": {"kept": "Ga", "lost": "InZn", "gained": "InZn"}, "from_its_site_at_the_start_and_the_end_Å": [0.2, 1.5], "an_O_ends_within_1_Å_of_where_it_was": false, "saddles_on_the_way": 2, "film's_change": {"furthest_move": "O by 2.86 Å", "move_over_0.5_Å": "11 O, 1 F, 3 Zn and 2 In", "bonds_broken": "5 In–O, 1 Ga–O and 4 Zn–O", "bonds_made": "4 In–O, 2 Ga–O and 6 Zn–O"}, "saddle": {"its_unstable_mode_moves_most": "O", "its_anions": [{"atom": "F", "its_metals_(and_how_many_O_each_has)": "Zn at 2.08 Å (3 O), Ga at 2.13 Å (4 O), In at 2.25 Å (5 O), In at 2.47 Å (5 O)", "Bader_charge_e": -0.81}], "moving_O's_metals": "Ga at 1.93 Å (4 O), Zn at 1.94 Å (4 O), In at 2.20 Å (5 O)", "atoms_within_3.5_Å_of_the_moving_O_xyz": "O 0.00 0.00 0.00; Ga 0.57 0.12 1.84; Zn -1.78 0.45 -0.63; In 1.95 -0.63 -0.79; F -0.16 2.06 1.37; O 1.79 -1.23 1.26; In 0.45 2.53 -0.75; O -0.96 -0.83 2.41; O 1.45 0.96 -2.12; Zn -1.09 -2.29 1.15; O -1.23 1.86 -1.93; O -1.64 -0.79 -2.45; Zn -0.97 -2.48 -1.80; O 1.23 -2.31 -1.94; In -0.29 0.58 -3.33; O -3.11 1.35 0.53", "imaginary_wavenumber_cm⁻¹": 110}, "end": {"it_is": "a fluoride ion", "its_anions": [{"atom": "F", "its_metals_(and_how_many_O_each_has)": "Ga at 1.99 Å (4 O), Zn at 2.03 Å (3 O), In at 2.27 Å (5 O)", "Bader_charge_e": -0.81}]}, "end_over_the_start_eV": {"r²SCAN": 1.14, "HSE06": 1.14, "DD-PBE0": 1.14, "HISS": 1.19, "HSE06, relaxed": 1.13}, "barrier_eV": {"r²SCAN": 1.39, "HSE06": 1.3, "DD-PBE0": 1.27, "HISS": 1.18, "HSE06, relaxed": 1.3}, "barrier's_range_across_methods": {"eV": 0.21, "percent_of_their_mean": 16}, "repeats": [{"method": "r²SCAN in VASP 6.6.1, with its usual PAW potentials (In_d, Ga_d, Zn, O and F), at 600 eV and at the same k-point and structures. Where a filled level lies within 0.5 eV of the conduction edge, the lower of a singlet and a triplet is taken. A charged cell's PBEsol start warns of BRMIX, as it begins from neutral atoms.", "barrier_eV": 1.44}], "zero-point_change_eV": 0.06, "rates": {"100 °C": {"prefactor_THz": 1.3, "log10_of_the_rate_per_second": {"r²SCAN": -6.6, "HSE06": -5.5, "DD-PBE0": -5.1, "HISS": -3.8, "HSE06, relaxed": -5.4}, "range_in_decades": 2.8}, "250 °C": {"prefactor_THz": 1.8, "log10_of_the_rate_per_second": {"r²SCAN": -1.1, "HSE06": -0.3, "DD-PBE0": 0.0, "HISS": 0.9, "HSE06, relaxed": -0.2}, "range_in_decades": 2.0}, "400 °C": {"prefactor_THz": 2.0, "log10_of_the_rate_per_second": {"r²SCAN": 1.9, "HSE06": 2.6, "DD-PBE0": 2.8, "HISS": 3.5, "HSE06, relaxed": 2.6}, "range_in_decades": 1.5}}, "notes": ["In HISS there is little or no barrier back, so the end wouldn't last.", "Much of the cell rearranges on the way, so its barrier and prefactor may depend strongly on the cell's size."]}], "barriers_of_the_other_hops_that_were_found,_in_r²SCAN_at_the_lower_cutoff_eV": [2.95, 3.13], "notes": ["r²SCAN's search also met a minimum 0.61 eV under the start, with the defect 2.8 Å away and 3 of the atoms moved by over 0.5 Å."]}], "note_on_the_runs": "A run of rough relaxations has up to four, with the time of all and the steps of the longest.", "run_times": ["rough r²SCAN relaxations of a search, in our DFT code, 5 runs (168 atoms): 570 to 1,852 s each on 4 vCPUs (AMD EPYC, Intel Xeon).", "rough r²SCAN bands, with their saddles and descents, in our DFT code, 16 runs (168 atoms): 626 to 4,562 s each on 4 vCPUs (AMD EPYC, Intel Xeon).", "r²SCAN saddle search and single point, in our DFT code (168 atoms): 406 s on 8 vCPUs (AMD EPYC).", "single points in HSE06, DD-PBE0, HISS, with the search for lower states, in our DFT code, 2 runs (168 atoms): 41 to 68 s each on one H100.", "HSE06 saddle search and single point, in our DFT code (168 atoms): 30 s on one H100.", "r²SCAN relaxation and single point, in our DFT code (168 atoms): 241 s on 8 vCPUs (AMD EPYC).", "HSE06 relaxation and single point, in our DFT code (168 atoms): 35 s on one H100.", "the whole cell's rough r²SCAN force constants, by finite differences, in our DFT code, 2 runs (168 atoms): 206 to 220 s each on one H100."]}